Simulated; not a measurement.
{"property": "wetting of a surface by a metal: the energies of its first pseudomorphic layers", "metal": "Cu", "substrate": "Au(110)", "series": ["Whole layers on Au(110), by the metal", "Whole layers of Cu, by the substrate"], "slab": "The slab was cut from the bulk crystal, and its lowest 3 atoms are held. Its cell has 11 atoms.", "method": "Plane-wave PAW DFT, with a dipole correction, a 17×12 k-mesh shifted off Γ and 0.15 eV of Gaussian smearing, from which the energies are extrapolated to none. r²SCAN+rVV10 (cutoff 450 eV) chose the structures. PBEsol (420 eV), rev-vdW-DF2 (420 eV) and RPBE (420 eV) relaxed those again wherever they give a value, with no wider search. Each of these has its own lattice constant. In the DFT code each final energy had a search for lower electronic states with collinear spins, which doesn't try every magnetic order. There is no spin–orbit, zero-point or thermal term, and no vibrations were calculated. The free atom is in each method's lowest state, which needn't be the real atom's.", "search": "Each layer has one atom in the face's smallest cell. It was relaxed from each deep hollow of the best stack so far. The stacks of two and three were also built whole on the clean slab, with each layer in either of its two deepest places, and relaxed. Each method then relaxed the best again from a shifted start with no symmetry, while the other places may be saddles. The buried layer began as the first, with its atom and the substrate's top one swapped. The face's smallest cell allows nothing with a longer period, such as a slightly denser or looser layer, a dislocation, a ripple, or an alloy or antiferromagnetic order within a layer, any of which could lie lower. The clean face is unreconstructed too, which favours wetting where the real one reconstructs.", "definitions": "A layer's energy is the best stack's with it less the best without it, for each atom, over the unstrained bulk metal. If the first is negative, a whole layer is lower than large islands on this bare surface, so the metal wets it in equilibrium. If it's positive, this pseudomorphic layer alone doesn't wet.", "known_errors": "This method missed our own mark against measurements. In r²SCAN+rVV10 the first layer's sign gave the observed growth in 29 of 35 pairs, and wrongly said 'wets' in 1 and 'does not wet' in 5, while guessing that metals alone are wetted gets 29. Most of the latter misses are cobalt's. Real growth needn't be in equilibrium, and no nitride or carbide was among those pairs. On twelve of their own faces, metals' layers, which should be zero, were within 0.04 eV of it (about 1% of their cohesive energies). The smallest cell can hold a layer that isn't stable. ", "doubts": ["Some of these results are doubtful; see the notes after them."], "layers'_energies_over_the_bulk_metal_eV": {"layer 1": {"r²SCAN+rVV10": 0.13, "PBEsol": 0.15, "rev-vdW-DF2": 0.11, "RPBE": 0.15}, "layer 2": {"r²SCAN+rVV10": 0.51, "PBEsol": 0.48, "rev-vdW-DF2": 0.42, "RPBE": 0.42}, "layer 3": {"r²SCAN+rVV10": -0.07, "PBEsol": -0.08, "rev-vdW-DF2": -0.07, "RPBE": -0.06}}, "agreement_on_the_sign": {"layer 1": "all 4 methods agree", "layer 2": "all 4 methods agree", "layer 3": "all 4 methods agree"}, "first_layer's_change_of_the_surface_energy_J_per_m2": {"r²SCAN+rVV10": 0.18, "PBEsol": 0.2, "rev-vdW-DF2": 0.14, "RPBE": 0.19}, "first_layer's_binding_against_free_atoms_eV": {"r²SCAN+rVV10": 4.0, "PBEsol": 3.93, "rev-vdW-DF2": 3.49, "RPBE": 2.89}, "first_layer_buried_under_the_substrate's_top_layer_over_lying_on_it_eV": {"r²SCAN+rVV10": -0.02, "PBEsol": -0.01, "rev-vdW-DF2": -0.02, "RPBE": -0.07}, "free_atom's_unpaired_electrons": {"r²SCAN+rVV10": 1.0, "PBEsol": 1.0, "rev-vdW-DF2": 1.0, "RPBE": 1.0}, "bulk_metal_cohesive_energy_eV": {"r²SCAN+rVV10": 4.14, "PBEsol": 4.08, "rev-vdW-DF2": 3.6, "RPBE": 3.04}, "in_r²SCAN+rVV10": {"surface_cell_ang": [[2.9, 0.0], [0.0, 4.101]], "bulk_metal": "fcc, with a = 3.561 Å", "principal_strains_of_the_layers_percent": {"against its own fcc (110)": [15.2, 15.2]}, "clean_slab": {"work_function_eV": 4.99}, "with 1 layer": {"neighbours_beneath_from_the_first_layer_up": ["1 Au at 2.52 Å and 4 Au at 2.62 Å, and straight above Au at a depth of 2.52 Å"], "bader_charges_from_the_first_layer_up_e": [0.31], "Hirshfeld_moments_from_the_first_layer_up_muB": [0.0], "top_layer's_d_band_centre_within_-10_to_8_eV_of_the_Fermi_level_eV": -2.11, "work_function_eV": 4.58, "atoms_ang": ["Au 0.000 0.000 2.000", "Au 1.450 2.050 3.450", "Au 0.000 0.000 4.900", "Au 1.450 2.050 6.350", "Au 0.000 0.000 7.807", "Au 1.450 2.050 9.254", "Au 0.000 0.000 10.710", "Au 1.450 2.050 12.156", "Au 0.000 0.000 13.633", "Au 1.450 2.050 15.023", "Au 0.000 0.000 16.790", "Cu 1.450 2.050 17.541"]}, "with 2 layers": {"neighbours_beneath_from_the_first_layer_up": ["2 Au at 2.62 Å", "4 Cu at 2.56 Å and 2 Au at 2.57 Å"], "bader_charges_from_the_first_layer_up_e": [0.11, 0.1], "Hirshfeld_moments_from_the_first_layer_up_muB": [0.0, 0.0], "top_layer's_d_band_centre_within_-10_to_8_eV_of_the_Fermi_level_eV": -2.23, "work_function_eV": 4.67, "atoms_ang": ["Au 0.000 0.000 2.000", "Au 1.450 2.050 3.450", "Au 0.000 0.000 4.900", "Au 1.450 2.050 6.348", "Au 0.000 0.000 7.806", "Au 1.450 2.050 9.245", "Au 0.000 0.000 10.711", "Au 1.449 2.050 12.144", "Au -0.001 0.000 13.608", "Au 1.449 2.050 15.069", "Au -0.001 0.000 16.482", "Cu -0.001 2.050 18.113", "Cu 1.449 4.101 18.608"]}, "with 3 layers": {"neighbours_beneath_from_the_first_layer_up": ["1 Au at 2.56 Å and 4 Au at 2.69 Å, and straight above Au at a depth of 2.56 Å", "2 Cu at 2.49 Å and 2 Au at 2.78 Å", "2 Cu at 2.40 Å and 4 Cu at 2.56 Å"], "top_layer's_other_places_over_this_one_eV": {"2 Cu at 2.40 Å and 2 Cu at 2.42 Å, and straight above Au at a depth of 4.86 Å": 0.47}, "bader_charges_from_the_first_layer_up_e": [0.22, 0.07, -0.02], "Hirshfeld_moments_from_the_first_layer_up_muB": [0.0, 0.0, 0.0], "top_layer's_d_band_centre_within_-10_to_8_eV_of_the_Fermi_level_eV": -2.24, "work_function_eV": 4.67, "atoms_ang": ["Au 0.000 0.000 2.000", "Au 1.450 2.050 3.450", "Au 0.000 0.000 4.900", "Au 1.450 2.050 6.350", "Au 0.000 0.000 7.802", "Au 1.450 2.050 9.254", "Au 0.000 0.000 10.702", "Au 1.450 2.050 12.154", "Au 0.000 0.000 13.615", "Au 1.450 2.050 15.032", "Au 0.000 0.000 16.633", "Cu 1.450 2.050 17.595", "Cu 1.450 4.101 19.000", "Cu 2.900 6.151 19.513"]}, "with the buried layer": {"top_atoms_ang": ["Au -0.004 0.002 13.654", "Au 1.446 2.052 15.006", "Cu -1.453 0.002 16.682", "Au 2.896 2.052 17.460"]}}, "notes_on_the_results": {"doubts": ["In r²SCAN+rVV10's stack of 2, the two layers differ in height by only 0.50 Å, and so are really one denser, buckled layer. The misfit strain of the open face doesn't describe it, and an energy that uses this stack includes that change of structure.", "In r²SCAN+rVV10's stack of 3, the upper two layers differ in height by only 0.51 Å, and so are really one denser, buckled layer. The misfit strain of the open face doesn't describe it, and an energy that uses this stack includes that change of structure.", "Under the stack of 1 an atom of the substrate moved by 0.5 Å in RPBE, so the energy there includes a change of the substrate itself.", "A stack of 1 under which the substrate had torn or sheared, by over 0.8 Å, was 0.10 eV lower in r²SCAN+rVV10, and was set aside."]}, "run_times": ["r²SCAN+rVV10 relaxation of a bulk metal in the DFT code, 2 runs (1 atoms): 8 s each on 8 vCPUs (AMD EPYC).", "r²SCAN+rVV10 relaxation of a clean slab (11 atoms): 105 s on 16 vCPUs (AMD EPYC).", "r²SCAN+rVV10 relaxation of whole layers, with the search for lower states, in the DFT code, 21 runs (12 to 14 atoms): 185 to 1,062 s each on 8 vCPUs (AMD EPYC, Intel Xeon).", "r²SCAN+rVV10 relaxation of whole layers from a shifted start, with no symmetry, in the DFT code, 5 runs (12 to 14 atoms): 111 to 273 s each on 8 vCPUs (AMD EPYC, Intel Xeon).", "PBEsol relaxation of a bulk metal in the DFT code, 2 runs (1 atoms): 7 s each on 8 vCPUs (AMD EPYC).", "PBEsol relaxation of a clean slab (11 atoms): 14 s on 16 vCPUs (AMD EPYC).", "PBEsol relaxation of whole layers, with the search for lower states, in the DFT code, 6 runs (12 to 14 atoms): 71 to 179 s each on 8 vCPUs (AMD EPYC).", "PBEsol relaxation of whole layers from a shifted start, with no symmetry, in the DFT code, 5 runs (12 to 14 atoms): 59 to 121 s each on 8 vCPUs (AMD EPYC).", "rev-vdW-DF2 relaxation of a bulk metal in the DFT code, 2 runs (1 atoms): 7 to 8 s each on 8 vCPUs (AMD EPYC).", "rev-vdW-DF2 relaxation of a clean slab (11 atoms): 14 s on 16 vCPUs (AMD EPYC).", "rev-vdW-DF2 relaxation of whole layers, with the search for lower states, in the DFT code, 6 runs (12 to 14 atoms): 76 to 130 s each on 8 vCPUs (AMD EPYC).", "rev-vdW-DF2 relaxation of whole layers from a shifted start, with no symmetry, in the DFT code, 5 runs (12 to 14 atoms): 74 to 176 s each on 8 vCPUs (AMD EPYC).", "RPBE relaxation of a bulk metal in the DFT code, 2 runs (1 atoms): 6 to 7 s each on 8 vCPUs (AMD EPYC).", "RPBE relaxation of a clean slab (11 atoms): 13 s on 16 vCPUs (AMD EPYC).", "RPBE relaxation of whole layers, with the search for lower states, in the DFT code, 6 runs (12 to 14 atoms): 73 to 126 s each on 8 vCPUs (AMD EPYC).", "RPBE relaxation of whole layers from a shifted start, with no symmetry, in the DFT code, 5 runs (12 to 14 atoms): 69 to 198 s each on 8 vCPUs (AMD EPYC, Intel Xeon).", "r²SCAN+rVV10 single point of a clean slab, with the search for lower states, in the DFT code (11 atoms): 83 s on 16 vCPUs (AMD EPYC).", "r²SCAN+rVV10 states of a free atom in the DFT code (1 atoms): 31 s on 8 vCPUs (AMD EPYC).", "PBEsol single point of a clean slab, with the search for lower states, in the DFT code (11 atoms): 58 s on 16 vCPUs (AMD EPYC).", "PBEsol states of a free atom in the DFT code (1 atoms): 11 s on 8 vCPUs (AMD EPYC).", "rev-vdW-DF2 single point of a clean slab, with the search for lower states, in the DFT code (11 atoms): 54 s on 16 vCPUs (AMD EPYC).", "rev-vdW-DF2 states of a free atom in the DFT code (1 atoms): 23 s on 8 vCPUs (AMD EPYC).", "RPBE single point of a clean slab, with the search for lower states, in the DFT code (11 atoms): 54 s on 16 vCPUs (AMD EPYC).", "RPBE states of a free atom in the DFT code (1 atoms): 11 s on 8 vCPUs (AMD EPYC)."]}